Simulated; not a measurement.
{"material": "P2/c InTaO₄(11-1) on R-3m Ba₃Nb₂O₈(01-12)", "family": "junctions of semiconductors and insulators", "design": {"substrate": "Ba3Nb2O8", "film": "InTaO4", "fit": 1}, "method": "One abrupt interface between two stoichiometric slabs in vacuum, at 0 K, with the film strained to the substrate. Indices are on the axes of each space group's standard setting. Each crystal was relaxed beforehand in r²SCAN+rVV10 in VASP. The learned potential PET-MAD ranked its faces and endings, and with D3 chose the arrangement, and but for magnetic metals and some other magnets set the film's thinning and inner displacements and each slab's far face, which DFT holds as they are. r²SCAN+rVV10 in our DFT code (PAW, 480 eV, dipole correction) relaxed up to 6 Å on each side of the interface, and the same atoms of each slab alone, for up to three pairs of endings. The values are those of the pair with the highest work of separation less the cost of its two cuts, which is the potential's less what the bare slabs gain in DFT. Band edges are those of the unstrained bulk crystals in HSE06, plus any spin–orbit shift from r²SCAN in VASP, lined up by the atoms' potentials in each slab's middle, and followed to the interface along any field there.", "check_against_measurements": {"summary": "The valence offsets were compared with published measurements on 103 pairs, whatever face was measured, and the conduction offsets on 40, many of them derived from measured gaps. They were 0.91 and 0.93 eV off (root mean square). Half of the valence offsets were within 0.38 eV, but 19 missed by over 1 eV, and the worst by 3.9 eV. Sorted afterwards, those with a face that is said to be made neutral by a partly filled plane, or with a warning of a field, did no better than predicting no change, and those with a gap of over 6 eV were about 1.2 eV off. The work and the dipole are unchecked. About a fifth of the library was added after this comparison: most of its magnets, ordered alloys and semimetals, every crystal of over 24 atoms, and those with Pr, Nd or a noble gas.", "properties": {"valence offset": {"bar": "missed, with a mean error in a change of 0.92 eV, against a bar of 0.35 and 1.76 for predicting no change", "least_change_taken_as_resolved": "0.95 eV"}, "conduction offset": {"bar": "missed, with a mean error in a change of 0.70 eV, against a bar of 0.35 and 1.42 for predicting no change", "least_change_taken_as_resolved": "0.95 eV"}}}, "known_limit": "Our DFT code often warns that a k-mesh, which is shifted off Γ, lacks the crystal's symmetry. For 107 bulk crystals with that warning, the HSE06 gaps were within 0.1 eV of VASP's. Its effect on the slabs is untested.", "warnings": ["Nothing tests how far the two crystals would react in time, or whether this interface could be grown. Other faces, endings or oxygen contents can give very different values."], "substrate": {"formula": "Ba3Nb2O8", "space_group": "R-3m", "lattice_lengths_A": [6.006, 6.006, 21.349], "face": "(01-12)", "cells_in_the_ending": 1, "outer_planes_before_relaxing": "O, BaO at 0.4 Å, Nb at 1.3 Å, BaO₂ at 2.1 Å", "on_the_relaxed_bare_face": "each element's outermost atom lies at a depth of 0.0 Å for O, 0.6 Å for Ba and 1.4 Å for Nb", "hse06_gap_eV": 6.19, "r2scan_rvv10_gap_without_spin_orbit_coupling_eV": 5.24, "spin_orbit_coupling_included": true, "bare_ionisation_energy_eV": 6.84, "bare_electron_affinity_eV": 0.65}, "film": {"formula": "InTaO4", "space_group": "P2/c", "lattice_lengths_A": [4.837, 5.782, 5.162], "face": "(11-1)", "cells_in_the_ending": 1, "outer_planes_before_relaxing": "O₂, O at 0.4 Å, InTaO at 1.0 Å, InTaO at 1.3 Å", "on_the_relaxed_bare_face": "each element's outermost atom lies at a depth of 0.0 Å for O, 0.8 Å for In and 1.0 Å for Ta", "note": "The lattice lengths are the unstrained crystal's, and the bare levels the strained film's.", "hse06_gap_eV": 5.36, "r2scan_rvv10_gap_without_spin_orbit_coupling_eV": 4.31, "spin_orbit_coupling_included": true, "bare_ionisation_energy_eV": 8.65, "bare_electron_affinity_eV": 3.29}, "fit": "2 cells of InTaO₄(11-1) on 2 of Ba₃Nb₂O₈(01-12), with [011] along [01-1-1], in 95.1 Å² and 248 atoms; the film is strained by +4.9% and −4.6% in the plane and +0.2% along its normal", "values": {"valence_offset_eV": -0.28, "conduction_offset_eV": -1.11, "work_of_separation_J_per_m2": 1.11, "shortest_distance_across_A": 2.09, "interface_dipole_eV": 1.53, "alignment": "staggered (type II), with the lower conduction edge in InTaO₄ and the higher valence edge in Ba₃Nb₂O₈"}, "standard_errors": {}, "definitions": {"valence_offset_eV": "The film's valence edge less the substrate's.", "conduction_offset_eV": "The film's conduction edge less the substrate's.", "work_of_separation_J_per_m2": "The energy to part the interface into two relaxed slabs, with the film still strained.", "shortest_distance_across_A": "The shortest distance between an atom of the substrate and one of the film.", "interface_dipole_eV": "How far joining raises the film's levels against the substrate's, from where a common vacuum level puts them."}, "search": ["the learned potential PET-MAD, with D3's dispersion, relaxed 32 placings, and has a work of separation of 1.11 J/m² for this one", "Ba₃Nb₂O₈ ends, before relaxing and in one cell of its face, in O, BaO at 0.4 Å, Nb at 1.3 Å, BaO₂ at 2.1 Å", "InTaO₄ ends, before relaxing and in one cell of its face, in O₂, O at 0.4 Å, InTaO at 1.0 Å, InTaO at 1.3 Å"], "other_endings": [], "bonding": "shortest distance across 2.09 Å (In–O, the film's atom first); contacts within 1.17 times their covalent radii and 0.7 Å of both atoms' shortest: In–O 4.2 per nm² at 2.09–2.20 Å, O–Nb 1.1 per nm² at 2.44 Å, O–Ba 7.4 per nm² at 2.52–3.28 Å", "structure": {"cell_A": [[0.0, 7.916, 0.0], [-12.012, 0.0, 0.0], [0.0, 0.0, 50.4]], "symbols": "O Ba O Nb O O Ba O O Nb O Ba O O Ba O Nb O O Ba O O Nb O Ba O O Ba O Nb O O Ba O O Nb O Ba O O Ba O Nb O O Ba O O Nb O Ba O O Ba O Nb O O Ba O O Nb O Ba O O Ba O Nb O O Ba O O Nb O Ba O O Ba O Nb O O Ba O O Nb O Ba O O Ba O Nb O O Ba O O Nb O Ba O O O O Ta In O O In Ta O O O O O O Ta In O O In Ta O O O O O O Ta In O O In Ta O O O O O O Ta In O O In Ta O O O O O O Ta In O O In Ta O O O O O O Ta In O O In Ta O O O O O O Ta In O O In Ta O O O O O O Ta In O O In Ta O O O O O O Ta In O O In Ta O O O O O O Ta In O O In Ta O O O O O O Ta In O O In Ta O O O O O O Ta In O O In Ta O O O", "substrate_atoms": 104, "positions_from_the_learned_potential_A": [[-6.55, 5.89, 6.8], [-2.87, 4.95, 7.38], [-0.54, 0.85, 7.77], [-6.05, 7.05, 8.13], [-4.35, 3.4, 8.97], [-1.54, 3.59, 9.1], [-2.75, 1.13, 9.24], [-1.22, 6.67, 9.55], [-4.22, 6.82, 8.6], [-5.92, 3.26, 9.95], [-6.07, 1.65, 10.85], [-2.98, 5.16, 10.99], [-5.77, 4.55, 11.27], [-3.07, 7.82, 11.6], [-6.01, 7.21, 11.96], [-2.96, 2.88, 12.16], [-3.0, 1.22, 12.92], [-1.5, 5.68, 13.64], [-4.51, 5.68, 13.64], [-6.01, 3.36, 13.81], [-4.51, 1.04, 13.98], [-1.5, 1.04, 13.98], [-3.0, 5.5, 14.69], [-3.0, 3.85, 15.5], [-0.0, 7.45, 15.67], [-3.0, 6.83, 15.98], [-6.01, 2.17, 16.31], [-3.0, 1.55, 16.62], [-0.0, 5.15, 16.79], [-6.01, 3.49, 17.6], [-4.5, 0.05, 18.31], [-1.51, 0.05, 18.31], [-3.0, 5.64, 18.48], [-1.51, 3.31, 18.66], [-4.5, 3.31, 18.66], [-6.01, 7.78, 19.37], [-6.02, 6.03, 19.92], [-2.96, 1.74, 20.47], [-6.03, 1.1, 20.78], [-3.04, 4.3, 21.19], [-6.01, 3.81, 21.12], [-2.73, 7.15, 20.81], [-2.85, 5.89, 22.13], [-1.43, 1.93, 23.55], [-4.31, 2.09, 23.2], [-6.16, 0.16, 23.47], [-4.4, 6.23, 23.07], [-1.23, 5.82, 23.04], [-3.01, 2.02, 24.51], [-3.35, 0.38, 25.4], [-0.13, 4.13, 24.73], [-2.92, 3.92, 24.91], [-0.55, 5.89, 6.8], [-8.88, 4.95, 7.38], [-6.55, 0.85, 7.77], [-0.05, 7.05, 8.13], [-10.35, 3.4, 8.97], [-7.54, 3.59, 9.1], [-8.75, 1.13, 9.24], [-7.22, 6.67, 9.55], [-10.22, 6.82, 8.6], [-11.93, 3.26, 9.95], [-0.06, 1.65, 10.85], [-8.99, 5.16, 10.99], [-11.78, 4.55, 11.27], [-9.08, 7.82, 11.6], [-0.0, 7.21, 11.96], [-8.97, 2.88, 12.16], [-9.01, 1.22, 12.92], [-7.5, 5.68, 13.64], [-10.52, 5.68, 13.64], [-12.01, 3.36, 13.81], [-10.52, 1.04, 13.98], [-7.5, 1.04, 13.98], [-9.01, 5.5, 14.69], [-9.01, 3.85, 15.5], [-6.01, 7.45, 15.67], [-9.01, 6.83, 15.98], [-12.01, 2.17, 16.31], [-9.01, 1.55, 16.62], [-6.01, 5.15, 16.79], [-12.01, 3.49, 17.6], [-10.5, 0.05, 18.31], [-7.51, 0.05, 18.31], [-9.01, 5.64, 18.48], [-7.51, 3.31, 18.66], [-10.5, 3.31, 18.66], [-12.01, 7.78, 19.37], [-11.87, 6.02, 19.92], [-9.06, 1.78, 20.33], [-12.0, 1.15, 20.72], [-8.87, 4.44, 20.91], [-11.95, 3.88, 21.22], [-9.06, 7.42, 21.41], [-8.92, 5.76, 22.2], [-7.39, 2.63, 23.27], [-10.39, 2.39, 22.95], [-11.64, 7.89, 23.56], [-10.48, 5.48, 23.14], [-7.3, 5.71, 23.09], [-9.0, 2.4, 24.16], [-8.98, 0.65, 24.78], [-5.52, 4.37, 24.44], [-9.53, 3.64, 25.44], [-11.16, 2.3, 43.54], [-1.53, 3.59, 43.6], [-4.61, 3.39, 43.34], [-6.02, 0.03, 42.61], [-2.91, 2.26, 42.79], [-1.35, 0.61, 42.81], [-4.09, 0.52, 42.75], [-2.58, 6.91, 42.26], [-11.44, 0.8, 42.48], [-6.76, 1.7, 41.92], [-3.64, 5.29, 41.51], [-0.16, 2.74, 41.24], [-2.98, 2.55, 40.67], [-5.45, 3.97, 40.55], [-2.4, 7.62, 40.22], [-3.69, 4.47, 39.68], [-6.59, 2.45, 39.75], [-5.04, 0.91, 39.63], [-1.81, 4.71, 39.41], [-0.25, 3.17, 39.21], [-3.18, 1.18, 39.33], [-10.45, 1.96, 38.76], [-1.37, 1.59, 38.48], [-3.86, 3.03, 38.35], [-6.69, 2.81, 37.61], [-3.17, 0.3, 37.48], [-6.11, 7.83, 37.18], [-1.35, 0.74, 36.63], [-4.29, 6.66, 36.66], [-2.73, 5.11, 36.54], [-11.5, 0.98, 36.37], [-3.93, 3.38, 36.25], [-6.87, 1.39, 36.28], [-2.12, 2.21, 35.74], [-5.05, 1.83, 35.43], [-1.54, 7.23, 35.3], [-4.37, 7.02, 34.57], [-6.86, 0.55, 34.43], [-3.79, 4.12, 34.13], [-5.04, 0.99, 33.58], [-1.97, 2.95, 33.62], [-0.41, 1.4, 33.5], [-3.18, 1.22, 33.32], [-1.62, 7.59, 33.21], [-10.56, 1.63, 33.24], [-5.81, 2.45, 32.69], [-8.74, 2.08, 32.39], [-5.22, 7.48, 32.26], [-2.05, 3.3, 31.52], [-4.54, 4.77, 31.39], [-1.49, 0.39, 31.13], [-2.73, 5.17, 30.51], [-5.66, 3.17, 30.72], [-4.11, 1.64, 30.49], [-6.87, 1.47, 30.15], [-5.24, 7.8, 30.15], [-2.24, 1.84, 30.21], [-3.5, 6.57, 29.52], [-0.45, 2.32, 29.38], [-2.92, 3.75, 29.17], [-5.72, 3.63, 28.71], [-2.27, 0.94, 28.42], [-5.16, 0.59, 28.05], [-0.44, 1.43, 27.54], [-3.35, 7.41, 27.3], [-7.81, 1.75, 27.22], [-10.6, 1.67, 27.14], [-3.06, 4.05, 27.07], [-5.99, 2.22, 27.51], [-1.35, 2.74, 26.58], [-4.64, 2.57, 26.26], [-0.66, 0.0, 26.35], [-5.15, 6.26, 43.54], [-7.54, 7.55, 43.6], [-10.61, 7.35, 43.34], [-0.02, 3.99, 42.61], [-8.92, 6.22, 42.79], [-7.36, 4.57, 42.81], [-10.09, 4.48, 42.75], [-8.59, 2.95, 42.26], [-5.43, 4.76, 42.48], [-0.76, 5.65, 41.92], [-9.64, 1.34, 41.51], [-6.16, 6.7, 41.24], [-8.99, 6.51, 40.67], [-11.46, 0.01, 40.55], [-8.4, 3.66, 40.22], [-9.69, 0.51, 39.68], [-0.59, 6.41, 39.75], [-11.04, 4.86, 39.63], [-7.82, 0.75, 39.41], [-6.26, 7.12, 39.21], [-9.18, 5.13, 39.33], [-4.44, 5.92, 38.76], [-7.37, 5.54, 38.48], [-9.86, 6.99, 38.35], [-0.68, 6.77, 37.61], [-9.18, 4.26, 37.48], [-0.1, 3.88, 37.18], [-7.36, 4.7, 36.63], [-10.3, 2.71, 36.66], [-8.74, 1.15, 36.54], [-5.5, 4.94, 36.37], [-9.94, 7.34, 36.25], [-0.87, 5.34, 36.28], [-8.13, 6.17, 35.74], [-11.06, 5.79, 35.43], [-7.54, 3.28, 35.3], [-10.38, 3.06, 34.57], [-0.86, 4.5, 34.43], [-9.79, 0.16, 34.13], [-11.05, 4.95, 33.58], [-7.98, 6.91, 33.62], [-6.42, 5.36, 33.5], [-9.18, 5.18, 33.32], [-7.62, 3.63, 33.21], [-4.55, 5.59, 33.24], [-11.81, 6.41, 32.69], [-2.74, 6.03, 32.39], [-11.23, 3.52, 32.26], [-8.06, 7.26, 31.52], [-10.54, 0.8, 31.39], [-7.5, 4.36, 31.11], [-8.73, 1.2, 30.49], [-11.68, 7.13, 30.72], [-10.14, 5.59, 30.49], [-0.87, 5.44, 30.17], [-11.31, 3.85, 30.15], [-8.27, 5.82, 30.23], [-9.5, 2.68, 29.6], [-6.46, 6.31, 29.39], [-8.94, 7.73, 29.15], [-11.76, 7.59, 28.71], [-8.34, 5.04, 28.4], [-11.22, 4.54, 28.0], [-6.5, 5.52, 27.56], [-9.33, 3.4, 27.52], [-1.75, 5.74, 27.07], [-4.62, 5.65, 26.99], [-9.04, 0.02, 26.9], [-11.93, 6.24, 27.45], [-7.22, 6.84, 26.51], [-10.53, 6.51, 26.26], [-6.87, 3.99, 26.52]], "relaxed_positions_A": [[-6.55, 5.89, 6.8], [-2.87, 4.95, 7.38], [-0.54, 0.85, 7.77], [-6.05, 7.05, 8.13], [-4.35, 3.4, 8.97], [-1.54, 3.59, 9.1], [-2.75, 1.13, 9.24], [-1.22, 6.67, 9.55], [-4.22, 6.82, 8.6], [-5.92, 3.26, 9.95], [-6.07, 1.65, 10.85], [-2.98, 5.16, 10.99], [-5.77, 4.55, 11.27], [-3.07, 7.82, 11.6], [-6.01, 7.21, 11.96], [-2.96, 2.88, 12.16], [-3.0, 1.22, 12.92], [-1.5, 5.68, 13.64], [-4.51, 5.68, 13.64], [-6.01, 3.36, 13.81], [-4.51, 1.04, 13.98], [-1.5, 1.04, 13.98], [-3.0, 5.5, 14.69], [-3.0, 3.85, 15.5], [0.0, 7.45, 15.67], [-3.0, 6.83, 15.98], [-6.01, 2.17, 16.31], [-3.0, 1.55, 16.62], [0.0, 5.15, 16.79], [-6.01, 3.49, 17.6], [-4.5, 0.05, 18.31], [-1.51, 0.05, 18.31], [-3.0, 5.64, 18.48], [-1.51, 3.31, 18.66], [-4.5, 3.31, 18.66], [-6.01, 7.78, 19.37], [-6.03, 6.05, 19.95], [-2.97, 1.74, 20.43], [-6.03, 1.12, 20.77], [-3.03, 4.31, 21.19], [-6.02, 3.82, 21.1], [-2.71, 7.16, 20.84], [-2.86, 5.89, 22.15], [-1.43, 1.93, 23.56], [-4.32, 2.09, 23.2], [-6.19, 0.16, 23.38], [-4.41, 6.21, 23.08], [-1.25, 5.81, 23.07], [-3.02, 2.01, 24.51], [-3.33, 0.36, 25.39], [-0.13, 4.13, 24.72], [-2.92, 3.9, 24.92], [-0.55, 5.89, 6.8], [-8.88, 4.95, 7.38], [-6.55, 0.85, 7.77], [-0.05, 7.05, 8.13], [-10.35, 3.4, 8.97], [-7.54, 3.59, 9.1], [-8.75, 1.13, 9.24], [-7.22, 6.67, 9.55], [-10.22, 6.82, 8.6], [-11.93, 3.26, 9.95], [-0.06, 1.65, 10.85], [-8.99, 5.16, 10.99], [-11.78, 4.55, 11.27], [-9.08, 7.82, 11.6], [-0.0, 7.21, 11.96], [-8.97, 2.88, 12.16], [-9.01, 1.22, 12.92], [-7.5, 5.68, 13.64], [-10.52, 5.68, 13.64], [-12.01, 3.36, 13.81], [-10.52, 1.04, 13.98], [-7.5, 1.04, 13.98], [-9.01, 5.5, 14.69], [-9.01, 3.85, 15.5], [-6.01, 7.45, 15.67], [-9.01, 6.83, 15.98], [-12.01, 2.17, 16.31], [-9.01, 1.55, 16.62], [-6.01, 5.15, 16.79], [-12.01, 3.49, 17.6], [-10.5, 0.05, 18.31], [-7.51, 0.05, 18.31], [-9.01, 5.64, 18.48], [-7.51, 3.31, 18.66], [-10.5, 3.31, 18.66], [-12.01, 7.78, 19.37], [-11.86, 6.04, 19.95], [-9.05, 1.78, 20.31], [-12.0, 1.15, 20.72], [-8.87, 4.44, 20.93], [-11.95, 3.88, 21.19], [-9.06, 7.43, 21.47], [-8.92, 5.76, 22.22], [-7.4, 2.63, 23.26], [-10.39, 2.41, 22.94], [-11.64, 7.89, 23.42], [-10.48, 5.46, 23.16], [-7.32, 5.69, 23.12], [-9.01, 2.39, 24.15], [-8.99, 0.64, 24.76], [-5.53, 4.36, 24.44], [-9.52, 3.63, 25.44], [-11.15, 2.29, 43.57], [-1.52, 3.58, 43.63], [-4.59, 3.38, 43.37], [-6.01, 0.02, 42.63], [-2.9, 2.25, 42.82], [-1.34, 0.6, 42.84], [-4.07, 0.51, 42.78], [-2.57, 6.9, 42.29], [-11.42, 0.79, 42.51], [-6.75, 1.68, 41.95], [-3.62, 5.28, 41.54], [-0.14, 2.73, 41.27], [-2.97, 2.54, 40.69], [-5.44, 3.96, 40.58], [-2.38, 7.61, 40.25], [-3.67, 4.46, 39.71], [-6.58, 2.44, 39.77], [-5.02, 0.9, 39.65], [-1.8, 4.7, 39.44], [-0.24, 3.15, 39.24], [-3.16, 1.16, 39.35], [-10.43, 1.95, 38.79], [-1.35, 1.57, 38.51], [-3.84, 3.02, 38.37], [-6.68, 2.8, 37.64], [-3.16, 0.29, 37.5], [-6.09, 7.82, 37.21], [-1.34, 0.73, 36.66], [-4.28, 6.65, 36.69], [-2.72, 5.1, 36.57], [-11.49, 0.97, 36.4], [-3.92, 3.37, 36.28], [-6.86, 1.38, 36.31], [-2.11, 2.2, 35.76], [-5.04, 1.82, 35.46], [-1.52, 7.22, 35.33], [-4.36, 7.0, 34.59], [-6.85, 0.54, 34.46], [-3.77, 4.11, 34.16], [-5.03, 0.98, 33.61], [-1.96, 2.94, 33.65], [-0.4, 1.39, 33.52], [-3.16, 1.21, 33.35], [-1.6, 7.57, 33.23], [-10.55, 1.62, 33.27], [-5.79, 2.44, 32.72], [-8.73, 2.06, 32.42], [-5.21, 7.47, 32.29], [-2.04, 3.29, 31.55], [-4.54, 4.75, 31.42], [-1.49, 0.38, 31.15], [-2.73, 5.15, 30.53], [-5.66, 3.16, 30.73], [-4.1, 1.63, 30.53], [-6.86, 1.46, 30.17], [-5.23, 7.8, 30.16], [-2.23, 1.83, 30.23], [-3.49, 6.55, 29.55], [-0.44, 2.31, 29.41], [-2.91, 3.74, 29.19], [-5.7, 3.62, 28.72], [-2.27, 0.94, 28.45], [-5.15, 0.58, 28.06], [-0.43, 1.42, 27.56], [-3.34, 7.4, 27.29], [-7.8, 1.73, 27.22], [-10.59, 1.65, 27.16], [-3.05, 4.04, 27.07], [-5.98, 2.21, 27.52], [-1.35, 2.72, 26.6], [-4.63, 2.54, 26.27], [-0.66, -0.01, 26.38], [-5.14, 6.25, 43.57], [-7.53, 7.54, 43.63], [-10.6, 7.33, 43.37], [-0.0, 3.98, 42.63], [-8.9, 6.21, 42.82], [-7.34, 4.55, 42.84], [-10.08, 4.47, 42.78], [-8.57, 2.94, 42.29], [-5.42, 4.75, 42.51], [-0.74, 5.64, 41.95], [-9.63, 1.32, 41.54], [-6.15, 6.69, 41.27], [-8.97, 6.5, 40.69], [-11.44, 0.0, 40.58], [-8.39, 3.65, 40.25], [-9.68, 0.5, 39.71], [-0.57, 6.4, 39.77], [-11.03, 4.85, 39.65], [-7.8, 0.74, 39.44], [-6.25, 7.11, 39.24], [-9.17, 5.12, 39.35], [-4.43, 5.91, 38.79], [-7.36, 5.53, 38.51], [-9.85, 6.98, 38.37], [-0.67, 6.76, 37.64], [-9.17, 4.25, 37.5], [-0.09, 3.87, 37.21], [-7.34, 4.69, 36.66], [-10.28, 2.7, 36.69], [-8.72, 1.14, 36.57], [-5.48, 4.93, 36.4], [-9.93, 7.33, 36.28], [-0.85, 5.33, 36.31], [-8.11, 6.16, 35.76], [-11.05, 5.78, 35.46], [-7.53, 3.26, 35.33], [-10.36, 3.05, 34.59], [-0.84, 4.49, 34.46], [-9.78, 0.15, 34.16], [-11.03, 4.93, 33.61], [-7.96, 6.9, 33.65], [-6.41, 5.35, 33.52], [-9.17, 5.17, 33.35], [-7.61, 3.62, 33.23], [-4.54, 5.58, 33.27], [-11.8, 6.4, 32.72], [-2.72, 6.02, 32.42], [-11.22, 3.51, 32.29], [-8.05, 7.25, 31.55], [-10.53, 0.79, 31.42], [-7.5, 4.35, 31.14], [-8.73, 1.18, 30.51], [-11.67, 7.12, 30.74], [-10.13, 5.58, 30.52], [-0.87, 5.43, 30.19], [-11.3, 3.85, 30.16], [-8.27, 5.81, 30.25], [-9.49, 2.66, 29.61], [-6.45, 6.29, 29.41], [-8.93, 7.72, 29.18], [-11.75, 7.58, 28.73], [-8.32, 5.02, 28.43], [-11.21, 4.53, 28.01], [-6.49, 5.52, 27.57], [-9.32, 3.39, 27.51], [-1.76, 5.73, 27.09], [-4.61, 5.63, 27.01], [-9.04, 0.01, 26.87], [-11.93, 6.23, 27.46], [-7.22, 6.83, 26.52], [-10.51, 6.48, 26.29], [-6.86, 3.97, 26.54]], "largest_force_eV_per_A": 0.055}, "run_times": ["structure search with the learned potential PET-MAD and D3 (248 atoms): 636 s on 16 vCPUs (Intel Xeon).", "r²SCAN+rVV10 potentials and edges of a bulk crystal in our DFT code, 2 runs (12 to 13 atoms): 5 to 6 s each on 16 vCPUs (AMD EPYC).", "HSE06 band edges of a bulk crystal in our DFT code, 2 runs (12 to 13 atoms): 8 to 11 s each on 16 vCPUs (AMD EPYC).", "r²SCAN+rVV10 relaxation of a slab in our DFT code, 3 runs (104 to 248 atoms): 76 to 954 s each on 16 vCPUs (AMD EPYC, Intel Xeon).", "r²SCAN+rVV10 single point of a slab in our DFT code, 3 runs (104 to 248 atoms): 58 to 515 s each on 16 vCPUs (AMD EPYC, Intel Xeon)."]}